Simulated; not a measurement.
{"formula": "Ba4GdSbO8", "space_group": "Cmmm", "property": "Bader charges", "method": {"name": "r²SCAN, with Bader's analysis of the density", "program": "our DFT code", "known_error": "In our tests on over 100 crystals, our DFT code's and VASP's mean charges of an element differed by 0.01 e in the median, and by about 0.3 e at most, in perchlorates, where our DFT code's match a calculation with all the electrons."}, "notes": ["Sites are numbered by element in the order of the structure's list, and are given only where an element's atoms differ by 0.05 e or more.", "A Bader charge is not an oxidation state: in a salt it's usually smaller, and in an alloy it also counts how the atoms share the space.", "Our own script averages the atoms' charges, and gives any maximum of the density on a bond between two like atoms of a non-metal or metalloid to those atoms.", "The values leave out spin–orbit coupling.", "The remaining notes are on the crystal's structure and ground state.", "The gap in r²SCAN is typically 20 to 30% too narrow, by our tests.", "r²SCAN can choose the wrong magnetic order, or give one to a crystal that really has none."], "caution": "The crystal's structure or ground state is in some doubt; see the notes after the results.", "structure": {"cell": {"a": 5.972, "b": 13.518, "c": 6.008}, "sites": [["Ba", "4i", 0, 0.3533, 0], ["Ba", "4j", 0, 0.1486, 0.5], ["Gd", "2a", 0, 0, 0], ["Sb", "2c", 0.5, 0, 0.5], ["O", "4i", 0, 0.1681, 0], ["O", "4j", 0, 0.3493, 0.5], ["O", "8o", 0.2633, 0, 0.2693]], "relaxed_in": "r²SCAN", "starting_structure": "a guess, made by putting other elements into another crystal's structure, and relaxing or resizing it with learned potentials"}, "values": {"mean_charges_e": {"Ba": 1.55, "Gd": 2.09, "Sb": 3.01, "O": -1.41}, "charges_of_unlike_sites_e": {"O1": -1.45, "O2": -1.41, "O3": -1.39}, "mean_basin_volumes_Å3": {"Ba": 24.6, "Gd": 13.6, "Sb": 8.8, "O": 15.2}}, "ground_state": {"method": "r²SCAN", "program": "our DFT code", "energy_above_hull_meV_per_atom": 0, "magnetic_order": "ferromagnetic", "kind_of_order_is_decided_in_this_method": false}, "notes_on_the_results": {"notes": ["The remaining notes are on the crystal's structure and ground state.", "The magnetic order is undecided, since the lowest states are too close to rank with confidence.", "The gap depends on the order: in r²SCAN and on the same k-points, another state, with opposed spins and no net moment, has a gap that is 0.05 eV wider."]}, "run_times": {"this_property": ["Our DFT code, r²SCAN single point with Bader charges (14 atoms, 192 k-points, spin-polarised): 30 s on 16 vCPUs (Intel Xeon)."]}}